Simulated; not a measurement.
{"formula": "Mg2RuGa3", "space_group": "Cmcm", "property": "plasma frequency and Fermi velocity", "method": {"name": "r²SCAN", "program": "The DFT code and BoltzTraP2 26.3.1", "known_error": "In our tests on 28 metals, its plasma frequencies missed the measured ones by 13% in the median and were mostly too high, most of all in the magnets Fe and FeSn, at 1.7 and 2.6 times the measured."}, "notes": ["BoltzTraP2 interpolated the bands from 475 irreducible k-points. The sums over the Fermi surface are at 300 K, without spin–orbit coupling. The plasma frequency is Drude's, unscreened. All electrons are taken to have one mean free path λ, which isn't calculated. Correlations that make electrons heavier are left out."], "caution": "The crystal's structure or ground state is in some doubt; see the notes after the results.", "structure": {"cell": {"a": 5.262, "b": 8.817, "c": 8.445}, "sites": [["Mg", "8f", 0, 0.3261, 0.0668], ["Ru", "4c", 0, 0.8376, 0.25], ["Ga", "4a", 0, 0, 0], ["Ga", "8g", 0.24, 0.5907, 0.25]], "relaxed_in": "r²SCAN", "starting_structure": "a guess, made by putting other elements into another crystal's structure, and relaxing or resizing it with learned potentials"}, "values": {"plasma_frequency_eV": 4.12, "rms_fermi_velocity_1e5_m_per_s": 4.73, "resistivity_times_mean_free_path_1e-16_ohm_m2": 15.6, "lowest_plasma_frequency_eV": 3.59, "highest_plasma_frequency_eV": 4.59, "resistivity_times_mean_free_path_along_best_axis_1e-16_ohm_m2": 12.1, "resistivity_times_mean_free_path_along_worst_axis_1e-16_ohm_m2": 19.9}, "ground_state": {"method": "r²SCAN", "program": "dft", "energy_above_hull_meV_per_atom": 0, "magnetic_order": "none"}, "notes_on_the_results": {"notes": ["The plasma frequency is 4.59 eV along c, 4.12 along a and 3.59 along b, with a root mean square of 4.12. On their own k-mesh, these sums have 0.47 states per eV and atom at the Fermi level.", "The resistivity times λ is 12.1 × 10⁻¹⁶ Ω m² along c, 16.9 along a and 19.9 along b, with a harmonic mean of 15.6.", "The remaining notes are on the crystal's structure and ground state.", "Learned potentials relaxed some other structures of this formula and put them higher, and DFT didn't calculate them, so one may still be lower."]}, "run_times": {"this_property": ["r²SCAN single point with band energies, 5 runs (12 atoms, 256 k-points): from 9 s (bands at 78 k-points) to 22 s (bands at 320 k-points) on 16 vCPUs (AMD EPYC), summing to 81 s.", "BoltzTraP2, band interpolation and Boltzmann transport, 3 runs (12 atoms, 6 bands): from 6 s (78 irreducible k-points) to 7 s (193 irreducible k-points) on 4 vCPUs (Intel Xeon), summing to 19 s.", "Together these used 23 vCPU-minutes."]}}